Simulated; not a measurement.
{"material": "I4/mmm La₂O₂Te(101) on P4₂/nmc HfO₂(101)", "family": "junctions of semiconductors and insulators", "design": {"substrate": "HfO2 P4_2/nmc", "film": "La2O2Te", "fit": 1}, "method": "One abrupt interface between two stoichiometric slabs in vacuum, at 0 K, with the film strained to the substrate. Indices are on the axes of each space group's standard setting. Each crystal was relaxed beforehand in r²SCAN+rVV10 in VASP. The learned potential PET-MAD ranked its faces and endings, and with D3 chose the arrangement, and but for magnetic metals and some other magnets set the film's thinning and inner displacements and each slab's far face, which DFT holds as they are. r²SCAN+rVV10 in our DFT code (PAW, 480 eV, dipole correction) relaxed up to 6 Å on each side of the interface, and the same atoms of each slab alone, for up to three pairs of endings. The values are those of the pair with the highest work of separation less the cost of its two cuts, which is the potential's less what the bare slabs gain in DFT. Band edges are those of the unstrained bulk crystals in HSE06, plus any spin–orbit shift from r²SCAN in VASP, lined up by the atoms' potentials in each slab's middle, and followed to the interface along any field there.", "check_against_measurements": {"summary": "The valence offsets were compared with published measurements on 103 pairs, whatever face was measured, and the conduction offsets on 40, many of them derived from measured gaps. They were 0.91 and 0.93 eV off (root mean square). Half of the valence offsets were within 0.38 eV, but 19 missed by over 1 eV, and the worst by 3.9 eV. Sorted afterwards, those with a face that is said to be made neutral by a partly filled plane, or with a warning of a field, did no better than predicting no change, and those with a gap of over 6 eV were about 1.2 eV off. The work and the dipole are unchecked. About a fifth of the library was added after this comparison: most of its magnets, ordered alloys and semimetals, every crystal of over 24 atoms, and those with Pr, Nd or a noble gas.", "properties": {"valence offset": {"bar": "missed, with a mean error in a change of 0.92 eV, against a bar of 0.35 and 1.76 for predicting no change", "least_change_taken_as_resolved": "0.95 eV"}, "conduction offset": {"bar": "missed, with a mean error in a change of 0.70 eV, against a bar of 0.35 and 1.42 for predicting no change", "least_change_taken_as_resolved": "0.95 eV"}}}, "known_limit": "Our DFT code often warns that a k-mesh, which is shifted off Γ, lacks the crystal's symmetry. For 107 bulk crystals with that warning, the HSE06 gaps were within 0.1 eV of VASP's. Its effect on the slabs is untested.", "warnings": ["Nothing tests how far the two crystals would react in time, or whether this interface could be grown. Other faces, endings or oxygen contents can give very different values."], "caution": "Some of these results are doubtful; see the notes after them.", "substrate": {"formula": "HfO2", "space_group": "P4_2/nmc", "lattice_lengths_A": [3.564, 3.564, 5.152], "face": "(101)", "cells_in_the_ending": 1, "outer_planes_before_relaxing": "O₂, Hf₂ at 0.9 Å, O₂ at 1.6 Å, O₂ at 3.1 Å", "on_the_relaxed_bare_face": "each element's outermost atom lies at a depth of 0.0 Å for O and 0.8 Å for Hf", "hse06_gap_eV": 6.3, "r2scan_rvv10_gap_without_spin_orbit_coupling_eV": 5.16, "spin_orbit_coupling_included": true, "bare_ionisation_energy_eV": 8.32, "bare_electron_affinity_eV": 2.02}, "film": {"formula": "La2O2Te", "space_group": "I4/mmm", "lattice_lengths_A": [4.113, 4.113, 13.07], "face": "(101)", "cells_in_the_ending": 1, "outer_planes_before_relaxing": "La, O at 0.4 Å, Te at 1.3 Å, O at 2.3 Å", "on_the_relaxed_bare_face": "each element's outermost atom lies at a depth of 0.0 Å for La, 0.1 Å for O and 1.1 Å for Te", "note": "The lattice lengths are the unstrained crystal's, and the bare levels the strained film's.", "hse06_gap_eV": 2.62, "r2scan_rvv10_gap_without_spin_orbit_coupling_eV": 2.46, "spin_orbit_coupling_included": true, "bare_ionisation_energy_eV": 3.21, "bare_electron_affinity_eV": 0.59}, "fit": "3 cells of La₂O₂Te(101) on 4 of HfO₂(101), with [13-1] along [1-2-1], in 89.3 Å² and 243 atoms; the film is strained by +4.0% and +1.6% in the plane and −1.3% along its normal", "values": {"valence_offset_eV": 3.99, "conduction_offset_eV": 0.3, "work_of_separation_J_per_m2": 0.67, "shortest_distance_across_A": 2.56, "interface_dipole_eV": -1.13, "alignment": "staggered (type II), with the lower conduction edge in HfO₂ and the higher valence edge in La₂O₂Te"}, "standard_errors": {}, "definitions": {"valence_offset_eV": "The film's valence edge less the substrate's.", "conduction_offset_eV": "The film's conduction edge less the substrate's.", "work_of_separation_J_per_m2": "The energy to part the interface into two relaxed slabs, with the film still strained.", "shortest_distance_across_A": "The shortest distance between an atom of the substrate and one of the film.", "interface_dipole_eV": "How far joining raises the film's levels against the substrate's, from where a common vacuum level puts them."}, "search": ["the learned potential PET-MAD, with D3's dispersion, relaxed 32 placings, and has a work of separation of 0.78 J/m² for this one", "HfO₂ ends, before relaxing and in one cell of its face, in O₂, Hf₂ at 0.9 Å, O₂ at 1.6 Å, O₂ at 3.1 Å", "La₂O₂Te ends, before relaxing and in one cell of its face, in La, O at 0.4 Å, Te at 1.3 Å, O at 2.3 Å"], "other_endings": [], "bonding": "shortest distance across 2.56 Å (La–O, the film's atom first); contacts within 1.17 times their covalent radii and 0.7 Å of both atoms' shortest: La–O 6.7 per nm² at 2.56–3.11 Å, Te–Hf 1.1 per nm² at 2.91 Å", "structure": {"cell_A": [[7.128, 6.265, 0.0], [-7.128, 6.265, 0.0], [0.0, 0.0, 53.76]], "symbols": "O O Hf Hf O O O O Hf Hf O O O O Hf Hf O O O O Hf Hf O O O O Hf Hf O O O O Hf Hf O O O O Hf Hf O O O O Hf Hf O O O O Hf Hf O O O O Hf Hf O O O O Hf Hf O O O O Hf Hf O O O O Hf Hf O O O O Hf Hf O O O O Hf Hf O O O O Hf Hf O O O O Hf Hf O O O O Hf Hf O O O O Hf Hf O O O O Hf Hf O O O O Hf Hf O O O O Hf Hf O O O O Hf Hf O O O O Hf Hf O O O O Hf Hf O O O O Hf Hf O O O O Hf Hf O O O O Hf Hf O O La O Te O La La O Te O La La O Te O La La O Te O La La O Te O La La O Te O La La O Te O La La O Te O La La O Te O La La O Te O La La O Te O La La O Te O La La O Te O La La O Te O La La O Te O La", "substrate_atoms": 168, "positions_from_the_learned_potential_A": [[5.33, 5.68, 7.2], [-3.56, 8.5, 7.4], [3.58, 4.52, 8.13], [-1.79, 7.57, 8.03], [-1.78, 9.91, 8.71], [-3.57, 6.38, 8.96], [-1.79, 7.77, 10.1], [3.57, 4.26, 10.36], [-3.56, 6.54, 11.0], [-1.78, 9.65, 10.96], [5.35, 5.68, 11.59], [-3.56, 8.41, 11.85], [-1.78, 9.83, 13.04], [-3.56, 6.29, 13.33], [-3.56, 8.57, 13.92], [5.35, 5.43, 13.92], [-1.78, 7.71, 14.51], [3.56, 4.17, 14.79], [5.35, 5.59, 15.97], [-3.56, 8.31, 16.26], [3.56, 4.33, 16.85], [-1.78, 7.46, 16.85], [-1.78, 9.74, 17.44], [3.56, 6.2, 17.72], [-1.78, 7.62, 18.91], [3.56, 4.08, 19.19], [-3.56, 6.36, 19.78], [-1.78, 9.49, 19.78], [5.35, 5.5, 20.37], [-3.56, 8.22, 20.66], [-1.77, 9.64, 21.91], [3.53, 6.12, 22.22], [-3.53, 8.38, 22.68], [5.33, 5.27, 22.69], [-1.79, 7.56, 23.48], [3.52, 3.93, 23.72], [5.4, 5.39, 24.72], [-3.47, 8.08, 25.53], [3.56, 4.25, 25.75], [-1.77, 6.96, 25.67], [-1.78, 9.97, 26.62], [3.61, 6.26, 26.45], [1.77, 5.68, 7.2], [0.0, 2.24, 7.4], [0.01, 4.52, 8.13], [-5.35, 7.57, 8.03], [1.79, 3.64, 8.71], [-0.01, 0.11, 8.96], [-5.35, 7.77, 10.1], [0.0, 4.26, 10.36], [0.0, 0.28, 11.0], [1.78, 3.38, 10.96], [1.78, 5.68, 11.59], [0.0, 2.15, 11.85], [1.78, 3.57, 13.04], [0.0, 0.02, 13.33], [-0.0, 2.3, 13.92], [1.78, 5.43, 13.92], [-5.35, 7.71, 14.51], [-0.0, 4.17, 14.79], [1.78, 5.59, 15.97], [-0.0, 2.05, 16.26], [0.0, 4.33, 16.85], [-5.35, 7.46, 16.85], [1.78, 3.47, 17.44], [0.0, 6.2, 17.72], [-5.35, 7.62, 18.91], [0.0, 4.08, 19.19], [0.0, 0.09, 19.78], [1.78, 3.22, 19.78], [1.78, 5.5, 20.37], [-0.0, 1.96, 20.66], [1.83, 3.35, 21.86], [-0.01, 6.18, 22.16], [0.06, 2.13, 22.7], [1.74, 5.22, 22.75], [-5.27, 7.59, 23.49], [0.06, 4.02, 23.5], [1.68, 5.45, 24.85], [-0.01, 1.98, 24.92], [-0.0, 4.11, 25.59], [-5.43, 7.42, 25.66], [1.76, 3.28, 26.31], [-0.31, 5.72, 26.72], [-5.36, 5.68, 7.2], [0.0, 8.5, 7.4], [0.01, 10.79, 8.13], [1.78, 7.57, 8.03], [1.79, 9.91, 8.71], [-0.01, 6.38, 8.96], [1.78, 7.77, 10.1], [0.0, 10.53, 10.36], [0.0, 6.54, 11.0], [1.78, 9.65, 10.96], [-5.35, 5.68, 11.59], [0.0, 8.41, 11.85], [1.78, 9.83, 13.04], [0.0, 6.29, 13.33], [-0.0, 8.57, 13.92], [-5.35, 5.43, 13.92], [1.78, 7.71, 14.51], [-0.0, 10.43, 14.79], [-5.35, 5.59, 15.97], [0.0, 8.31, 16.26], [0.0, 10.59, 16.85], [1.78, 7.46, 16.85], [1.78, 9.74, 17.44], [0.0, 12.46, 17.72], [1.78, 7.62, 18.91], [0.0, 10.34, 19.19], [-0.0, 6.36, 19.78], [1.78, 9.49, 19.78], [-5.35, 5.5, 20.37], [-0.0, 8.22, 20.66], [1.75, 9.63, 21.86], [0.03, 12.39, 22.23], [-0.04, 8.39, 22.69], [-5.31, 5.22, 22.8], [1.71, 7.6, 23.46], [0.12, 10.2, 23.73], [-5.26, 5.48, 24.93], [-0.08, 8.11, 25.46], [0.02, 10.53, 25.75], [1.85, 7.39, 25.58], [1.8, 9.53, 26.34], [7.07, 6.31, 26.54], [-1.8, 5.68, 7.2], [3.56, 8.5, 7.4], [-3.55, 4.52, 8.13], [5.34, 7.57, 8.03], [-1.78, 3.64, 8.71], [3.56, 6.38, 8.96], [5.34, 7.77, 10.1], [-3.56, 4.26, 10.36], [3.57, 6.54, 11.0], [-1.78, 3.38, 10.96], [-1.78, 5.68, 11.59], [3.56, 8.41, 11.85], [-1.78, 3.57, 13.04], [3.56, 6.29, 13.33], [3.56, 8.57, 13.92], [-1.78, 5.43, 13.92], [5.35, 7.71, 14.51], [-3.56, 4.17, 14.79], [-1.78, 5.59, 15.97], [3.56, 8.31, 16.26], [-3.56, 4.33, 16.85], [5.35, 7.46, 16.85], [-1.78, 3.47, 17.44], [-3.56, 6.2, 17.72], [5.35, 7.62, 18.91], [-3.56, 4.08, 19.19], [3.56, 6.36, 19.78], [-1.78, 3.22, 19.78], [-1.78, 5.5, 20.37], [3.56, 8.22, 20.66], [-1.81, 3.36, 21.87], [-3.57, 6.18, 22.16], [3.52, 8.44, 22.69], [-1.79, 5.24, 22.62], [5.34, 7.54, 23.31], [-3.64, 4.05, 23.55], [-1.77, 5.23, 24.66], [3.56, 8.26, 24.93], [-3.56, 4.12, 25.67], [5.33, 7.31, 25.43], [-1.79, 3.13, 26.36], [-3.1, 5.71, 26.79], [2.65, 4.98, 46.56], [1.65, 7.07, 46.42], [-2.0, 4.99, 45.51], [1.87, 4.98, 44.48], [0.71, 7.07, 44.24], [-3.45, 7.07, 42.9], [2.48, 7.07, 42.59], [-0.79, 4.98, 41.64], [-4.04, 7.06, 40.67], [1.95, 7.07, 40.29], [-2.23, 7.06, 39.11], [-3.38, 4.97, 38.74], [0.49, 4.98, 37.77], [-2.76, 7.06, 36.8], [-3.9, 4.99, 36.42], [-0.95, 7.06, 35.24], [-2.09, 4.97, 34.87], [1.78, 4.98, 33.89], [-1.51, 7.06, 32.97], [-2.63, 4.97, 32.57], [0.26, 7.07, 31.24], [-0.86, 4.99, 31.04], [3.01, 5.01, 30.0], [-0.72, 7.16, 29.17], [-1.57, 4.98, 28.77], [2.65, 9.16, 46.56], [-5.48, 4.98, 46.42], [-2.0, 9.17, 45.51], [1.87, 9.15, 44.48], [0.71, 11.25, 44.24], [3.68, 4.98, 42.9], [-4.65, 4.98, 42.59], [-0.79, 9.16, 41.64], [3.09, 4.97, 40.67], [-5.18, 4.99, 40.29], [4.89, 4.97, 39.11], [-3.38, 9.15, 38.74], [0.49, 9.16, 37.77], [4.37, 4.97, 36.8], [3.23, 2.9, 36.42], [-0.95, 11.24, 35.24], [-2.09, 9.15, 34.87], [1.78, 9.16, 33.89], [5.63, 4.98, 32.99], [-2.67, 9.16, 32.62], [0.32, 11.21, 31.31], [-0.88, 9.16, 31.15], [3.12, 9.13, 29.97], [-0.57, 11.17, 29.23], [-1.74, 9.18, 28.99], [-4.48, 7.07, 46.56], [1.65, 2.89, 46.42], [5.13, 7.08, 45.51], [-5.26, 7.07, 44.48], [0.71, 2.89, 44.24], [3.68, 9.16, 42.9], [2.48, 2.89, 42.59], [-0.79, 0.8, 41.64], [3.09, 9.15, 40.67], [1.95, 2.9, 40.29], [-2.23, 2.88, 39.11], [3.75, 7.06, 38.74], [0.49, 0.8, 37.77], [-2.76, 2.89, 36.8], [3.23, 7.07, 36.42], [-0.95, 2.88, 35.24], [5.03, 7.06, 34.87], [-5.35, 7.07, 33.89], [-1.48, 2.89, 32.97], [4.49, 7.07, 32.58], [0.3, 2.91, 31.24], [-0.84, 0.78, 31.06], [-4.25, 7.09, 29.91], [-0.53, 2.86, 29.14], [5.7, 7.01, 28.88]], "relaxed_positions_A": [[5.33, 5.68, 7.2], [-3.56, 8.5, 7.4], [3.58, 4.52, 8.13], [-1.79, 7.57, 8.03], [-1.78, 9.91, 8.71], [-3.57, 6.38, 8.96], [-1.79, 7.77, 10.1], [3.57, 4.26, 10.36], [-3.56, 6.54, 11.0], [-1.78, 9.65, 10.96], [5.35, 5.68, 11.59], [-3.56, 8.41, 11.85], [-1.78, 9.83, 13.04], [-3.56, 6.29, 13.33], [-3.56, 8.57, 13.92], [5.35, 5.43, 13.92], [-1.78, 7.71, 14.51], [3.56, 4.17, 14.79], [5.35, 5.59, 15.97], [-3.56, 8.31, 16.26], [3.56, 4.33, 16.85], [-1.78, 7.46, 16.85], [-1.78, 9.74, 17.44], [3.56, 6.2, 17.72], [-1.78, 7.62, 18.91], [3.56, 4.08, 19.19], [-3.56, 6.36, 19.78], [-1.78, 9.49, 19.78], [5.35, 5.5, 20.37], [-3.56, 8.22, 20.66], [-1.76, 9.63, 21.88], [3.56, 6.12, 22.17], [-3.57, 8.35, 22.76], [5.33, 5.23, 22.67], [-1.78, 7.48, 23.33], [3.51, 3.94, 23.69], [5.36, 5.4, 24.7], [-3.6, 7.87, 25.11], [3.57, 4.36, 25.71], [-1.78, 6.95, 25.56], [-1.82, 9.74, 26.44], [3.66, 6.28, 26.47], [1.77, 5.68, 7.2], [0.0, 2.24, 7.4], [0.01, 4.52, 8.13], [-5.35, 7.57, 8.03], [1.79, 3.64, 8.71], [-0.01, 0.11, 8.96], [-5.35, 7.77, 10.1], [0.0, 4.26, 10.36], [0.0, 0.28, 11.0], [1.78, 3.38, 10.96], [1.78, 5.68, 11.59], [0.0, 2.15, 11.85], [1.78, 3.57, 13.04], [0.0, 0.02, 13.33], [0.0, 2.3, 13.92], [1.78, 5.43, 13.92], [-5.35, 7.71, 14.51], [0.0, 4.17, 14.79], [1.78, 5.59, 15.97], [0.0, 2.05, 16.26], [0.0, 4.33, 16.85], [-5.35, 7.46, 16.85], [1.78, 3.47, 17.44], [0.0, 6.2, 17.72], [-5.35, 7.62, 18.91], [0.0, 4.08, 19.19], [0.0, 0.09, 19.78], [1.78, 3.22, 19.78], [1.78, 5.5, 20.37], [0.0, 1.96, 20.66], [1.83, 3.4, 21.83], [0.03, 6.13, 22.11], [0.09, 2.11, 22.71], [1.78, 5.23, 22.75], [-5.32, 7.43, 23.06], [0.11, 3.99, 23.54], [1.74, 5.46, 24.84], [0.18, 1.87, 24.98], [0.06, 4.08, 25.6], [-5.31, 7.38, 26.12], [1.87, 3.3, 26.3], [-0.31, 5.74, 26.64], [-5.36, 5.68, 7.2], [0.0, 8.5, 7.4], [0.01, 10.79, 8.13], [1.78, 7.57, 8.03], [1.79, 9.91, 8.71], [-0.01, 6.38, 8.96], [1.78, 7.77, 10.1], [0.0, 10.53, 10.36], [0.0, 6.54, 11.0], [1.78, 9.65, 10.96], [-5.35, 5.68, 11.59], [0.0, 8.41, 11.85], [1.78, 9.83, 13.04], [0.0, 6.29, 13.33], [0.0, 8.57, 13.92], [-5.35, 5.43, 13.92], [1.78, 7.71, 14.51], [0.0, 10.43, 14.79], [-5.35, 5.59, 15.97], [0.0, 8.31, 16.26], [0.0, 10.59, 16.85], [1.78, 7.46, 16.85], [1.78, 9.74, 17.44], [0.0, 12.46, 17.72], [1.78, 7.62, 18.91], [0.0, 10.34, 19.19], [0.0, 6.36, 19.78], [1.78, 9.49, 19.78], [-5.35, 5.5, 20.37], [0.0, 8.22, 20.66], [1.75, 9.65, 21.84], [-0.04, 12.32, 22.13], [-0.0, 8.41, 22.76], [-5.34, 5.3, 22.83], [1.77, 7.55, 23.38], [0.1, 10.24, 23.72], [-5.36, 5.56, 24.98], [-0.05, 7.96, 25.11], [-0.03, 10.63, 25.75], [1.85, 7.4, 25.56], [1.71, 9.51, 26.23], [6.85, 6.25, 26.58], [-1.8, 5.68, 7.2], [3.56, 8.5, 7.4], [-3.55, 4.52, 8.13], [5.34, 7.57, 8.03], [-1.78, 3.64, 8.71], [3.56, 6.38, 8.96], [5.34, 7.77, 10.1], [-3.56, 4.26, 10.36], [3.57, 6.54, 11.0], [-1.78, 3.38, 10.96], [-1.78, 5.68, 11.59], [3.56, 8.41, 11.85], [-1.78, 3.57, 13.04], [3.56, 6.29, 13.33], [3.56, 8.57, 13.92], [-1.78, 5.43, 13.92], [5.35, 7.71, 14.51], [-3.56, 4.17, 14.79], [-1.78, 5.59, 15.97], [3.56, 8.31, 16.26], [-3.56, 4.33, 16.85], [5.35, 7.46, 16.85], [-1.78, 3.47, 17.44], [-3.56, 6.2, 17.72], [5.35, 7.62, 18.91], [-3.56, 4.08, 19.19], [3.56, 6.36, 19.78], [-1.78, 3.22, 19.78], [-1.78, 5.5, 20.37], [3.56, 8.22, 20.66], [-1.84, 3.39, 21.85], [-3.54, 6.07, 22.08], [3.53, 8.47, 22.7], [-1.76, 5.27, 22.6], [5.38, 7.6, 23.33], [-3.74, 4.05, 23.59], [-1.78, 5.21, 24.61], [3.56, 8.24, 24.91], [-3.61, 4.11, 25.63], [5.42, 7.36, 25.42], [-1.76, 3.13, 26.24], [-3.15, 5.75, 26.68], [2.6, 5.0, 46.51], [1.6, 7.09, 46.37], [-2.05, 5.01, 45.46], [1.82, 5.0, 44.43], [0.65, 7.09, 44.19], [-3.5, 7.09, 42.85], [2.43, 7.09, 42.54], [-0.84, 5.0, 41.59], [-4.09, 7.08, 40.62], [1.9, 7.1, 40.24], [-2.29, 7.08, 39.06], [-3.43, 5.0, 38.69], [0.44, 5.0, 37.72], [-2.81, 7.08, 36.75], [-3.95, 5.01, 36.37], [-1.0, 7.08, 35.19], [-2.15, 5.0, 34.82], [1.73, 5.0, 33.84], [-1.61, 7.08, 32.87], [-2.7, 4.94, 32.56], [0.16, 7.09, 31.19], [-0.96, 5.01, 30.97], [2.89, 5.0, 30.02], [-0.92, 7.17, 29.11], [-1.7, 4.99, 28.72], [2.6, 9.18, 46.51], [-5.53, 5.0, 46.37], [-2.05, 9.19, 45.46], [1.82, 9.18, 44.43], [0.65, 11.27, 44.19], [3.63, 5.0, 42.85], [-4.7, 5.0, 42.54], [-0.84, 9.18, 41.59], [3.04, 4.99, 40.62], [-5.23, 5.01, 40.24], [4.84, 4.99, 39.06], [-3.43, 9.17, 38.69], [0.44, 9.18, 37.72], [4.32, 4.99, 36.75], [3.18, 2.92, 36.37], [-1.0, 11.26, 35.19], [-2.15, 9.17, 34.82], [1.73, 9.18, 33.84], [5.58, 5.0, 32.91], [-2.74, 9.22, 32.62], [0.22, 11.21, 31.22], [-0.98, 9.17, 31.07], [2.95, 9.22, 29.93], [-0.72, 11.16, 29.11], [-1.9, 9.21, 28.95], [-4.53, 7.09, 46.51], [1.6, 2.91, 46.37], [5.08, 7.1, 45.46], [-5.31, 7.09, 44.43], [0.65, 2.91, 44.19], [3.63, 9.18, 42.85], [2.43, 2.91, 42.54], [-0.84, 0.82, 41.59], [3.04, 9.17, 40.62], [1.9, 2.92, 40.24], [-2.29, 2.9, 39.06], [3.7, 7.08, 38.69], [0.44, 0.82, 37.72], [-2.81, 2.91, 36.75], [3.18, 7.1, 36.37], [-1.0, 2.9, 35.19], [4.98, 7.08, 34.82], [-5.4, 7.09, 33.84], [-1.54, 2.91, 32.89], [4.4, 7.09, 32.54], [0.2, 2.94, 31.14], [-0.92, 0.8, 30.98], [-4.82, 7.21, 28.99], [-0.7, 2.92, 29.03], [5.52, 7.03, 28.84]], "largest_force_eV_per_A": 0.02}, "notes_on_the_results": {"warnings": ["In the slab of La₂O₂Te, the elements' potentials have shifted from the bulk's by amounts that differ by 0.28 eV, and their mean places its edges.", "The joined cell has rearranged, moving an atom of Te in La₂O₂Te by 1.2 Å, and another search could end elsewhere."]}, "run_times": ["structure search with the learned potential PET-MAD and D3 (243 atoms): 805 s on 16 vCPUs (AMD EPYC).", "r²SCAN+rVV10 potentials and edges of a bulk crystal in our DFT code, 2 runs (5 to 6 atoms): 4 to 6 s each on 16 vCPUs (AMD EPYC).", "HSE06 band edges of a bulk crystal in our DFT code, 2 runs (5 to 6 atoms): 7 to 17 s each on 16 vCPUs (AMD EPYC, Intel Xeon).", "r²SCAN+rVV10 relaxation of a slab in our DFT code, 4 runs (75 to 243 atoms): 94 to 3,789 s each on 16 vCPUs (AMD EPYC, Intel Xeon).", "r²SCAN+rVV10 single point of a slab in our DFT code, 3 runs (75 to 243 atoms): 26 to 351 s each on 16 vCPUs (AMD EPYC)."]}